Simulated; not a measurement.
{"series": "Adsorption of compounds of C on fluorinated anatase TiO₂(101), with 5.2 terminal F and 5.2 bridging F per nm²", "what_changes": "the ligands", "about": "These values are gathered from the members' own records, and the series may have further members that aren't given here. A pair of members is compared in the methods that have both. The methods disagree on it if two put it in opposite orders, each by more than any stated margin, and it's otherwise too close to tell if one is within that margin. Signs are counted likewise. A percentage is null where the mean size is within the margin. Agreement between methods doesn't show that they're right.", "quantities": [{"quantity": "adsorption energy, in eV", "methods_and_checks": ["Plane-wave PAW DFT, with one adsorbate in a periodic slab's cell. A learned potential proposed the poses, r²SCAN+rVV10 relaxed the best, and the other functionals took its lowest structure, which they relaxed again on metals and left as it was elsewhere, so another form may be lower in them. Each value is for the lowest structure found in which the adsorbate stays whole, counted from the clean slab and the free adsorbate, and is negative for binding. A member that reacted in every start, or in effect in its lowest structure, is missing. Reactions weren't searched for and no barrier was calculated, so a member with no remark on a lower product may be only metastable too. Members can also differ in their cell, as each one's coverage shows, and unlike surfaces in their slab's thickness and in how fully they're ended."], "members": [{"member": "CH4", "note": "0.9 per nm²; no bond to the surface; its class is unchecked against measurements", "r²SCAN+rVV10": -0.13, "rev-vdW-DF2": -0.1, "RPBE-D3": -0.14, "HSE06-D3": -0.16, "ωB97M-V": -0.13}, {"member": "CHF3", "note": "0.9 per nm²; no bond to the surface; its class is unchecked against measurements", "r²SCAN+rVV10": -0.26, "rev-vdW-DF2": -0.17, "RPBE-D3": -0.14, "HSE06-D3": -0.2, "ωB97M-V": -0.23}, {"member": "CF4", "note": "0.9 per nm²; no bond to the surface; its class is unchecked against measurements", "r²SCAN+rVV10": -0.24, "rev-vdW-DF2": -0.14, "RPBE-D3": -0.12, "HSE06-D3": -0.17, "ωB97M-V": -0.21}], "agreement": {"margin": 0.05, "all methods": {"on_each_member's_sign": {"agree": 3, "disagree": 0}, "on_each_pair's_order": {"agree": 0, "disagree": 0, "too_close_to_tell": 3}}, "rev-vdW-DF2 against r²SCAN+rVV10": {"on_each_member's_sign": {"agree": 3, "disagree": 0}, "on_each_pair's_order": {"agree": 1, "disagree": 0, "too_close_to_tell": 2}, "mean_difference": 0.0733, "mean_absolute_difference_as_percent_of_the_mean_size": 34.9, "mean_absolute_difference_in_changes_between_members_as_percent_of_their_mean_size": 53.8}, "RPBE-D3 against r²SCAN+rVV10": {"on_each_member's_sign": {"agree": 3, "disagree": 0}, "on_each_pair's_order": {"agree": 0, "disagree": 0, "too_close_to_tell": 3}, "mean_difference": 0.0767, "mean_absolute_difference_as_percent_of_the_mean_size": 39.7, "mean_absolute_difference_in_changes_between_members_as_percent_of_their_mean_size": 100.0}, "HSE06-D3 against r²SCAN+rVV10": {"on_each_member's_sign": {"agree": 3, "disagree": 0}, "on_each_pair's_order": {"agree": 0, "disagree": 0, "too_close_to_tell": 3}, "mean_difference": 0.0333, "mean_absolute_difference_as_percent_of_the_mean_size": 25.4, "mean_absolute_difference_in_changes_between_members_as_percent_of_their_mean_size": 76.9}, "ωB97M-V against r²SCAN+rVV10": {"on_each_member's_sign": {"agree": 3, "disagree": 0}, "on_each_pair's_order": {"agree": 2, "disagree": 0, "too_close_to_tell": 1}, "mean_difference": 0.02, "mean_absolute_difference_as_percent_of_the_mean_size": 9.5, "mean_absolute_difference_in_changes_between_members_as_percent_of_their_mean_size": 23.1}}}]}